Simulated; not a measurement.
{"series": "Selective deposition: Ru(tmm)(CO)₃ [tricarbonyl(trimethylenemethane)ruthenium] on a layer of each inhibitor on TiN(111), with a full layer of O in the places of the next N, and H on one O in three", "what_changes": "the inhibitor", "about": "These values are gathered from the members' own records, and the series may have further members that aren't given here. A pair of members is compared in the methods that have both. The methods disagree on it if two put it in opposite orders, each by more than any stated margin, and it's otherwise too close to tell if one is within that margin. Signs are counted likewise. A percentage is null where the mean size is within the margin. Agreement between methods doesn't show that they're right.", "quantities": [{"quantity": "the whole precursor's adsorption energy on the full layer, in eV", "methods_and_checks": ["Plane-wave PAW DFT on slabs in the DFT code. Learned potentials proposed the structures, r²SCAN+rVV10 converged them, and any other method is a single point on those. Energies have no zero-point terms. Each member has the fastest of its searched reactions, by transition-state theory at 250 °C and 10 Pa, so the sort can change along the series. A product can fall back until its by-product leaves, or until a further step uses it up, which is assumed to take a second. An H atom that splits off an arriving molecule on a metal is assumed not to return. The layer is one packing in a small periodic cell, on an ideal slab, and a missing molecule repeats in every cell. A real layer has a range of gaps, and boundaries and dirt, and can spread aside to make room. A co-reactant can also change it, as by hydrolysing a silane's remaining ligands. So these numbers don't say whether a real film grows. No barrier in a layer has been checked against a measurement. Forty cases on layers were searched again, from another seed and with twice the effort. In r²SCAN+rVV10, 76 bound states moved by 0.06 eV on average (5% of the binding), and three were lower by 0.2 to 0.9 eV. 126 reactions' tops moved by 0.15 eV (13% of their mean distance from the gas's level): 12 were lower by 0.2 to 1.3 eV, and 14 higher by 0.2 to 1.0. So the fastest rate at 250 °C moved over a hundredfold on 17 of 75 faces. Both searches share their potentials and their rules for sites, and can miss the same path. These are calculated steps on ideal slabs, and no forecast of whether or where a film grows, even where the methods agree. A rule that we built on such steps called 22 of 50 published cases of selective deposition rightly (44%), where always saying “no selectivity” gets 25. Our oxidised TiN ends in a closed, ordered layer, in which each O is bonded to three Ti, with no terminal OH or open Ti. In r²SCAN+rVV10 at 250 °C, eight inhibitors reacted 3 to 26 decades more slowly on it than on our amorphous TiO₂, so a real, disordered oxide on TiN may be far more reactive."], "members": [{"member": "Si(nPr)(OMe)₃ [trimethoxy(propyl)silane]", "r²SCAN+rVV10": -0.64, "rev-vdW-DF2": -0.5, "optB88-vdW": -0.78}]}, {"quantity": "the energy of the fastest reaction's top on the full layer, from the reactants, in eV"}, {"quantity": "the whole precursor's adsorption energy on the layer with one molecule missing, in eV", "methods_and_checks": ["Plane-wave PAW DFT on slabs in the DFT code. Learned potentials proposed the structures, r²SCAN+rVV10 converged them, and any other method is a single point on those. Energies have no zero-point terms. Each member has the fastest of its searched reactions, by transition-state theory at 250 °C and 10 Pa, so the sort can change along the series. A product can fall back until its by-product leaves, or until a further step uses it up, which is assumed to take a second. An H atom that splits off an arriving molecule on a metal is assumed not to return. The layer is one packing in a small periodic cell, on an ideal slab, and a missing molecule repeats in every cell. A real layer has a range of gaps, and boundaries and dirt, and can spread aside to make room. A co-reactant can also change it, as by hydrolysing a silane's remaining ligands. So these numbers don't say whether a real film grows. No barrier in a layer has been checked against a measurement. Forty cases on layers were searched again, from another seed and with twice the effort. In r²SCAN+rVV10, 76 bound states moved by 0.06 eV on average (5% of the binding), and three were lower by 0.2 to 0.9 eV. 126 reactions' tops moved by 0.15 eV (13% of their mean distance from the gas's level): 12 were lower by 0.2 to 1.3 eV, and 14 higher by 0.2 to 1.0. So the fastest rate at 250 °C moved over a hundredfold on 17 of 75 faces. Both searches share their potentials and their rules for sites, and can miss the same path. These are calculated steps on ideal slabs, and no forecast of whether or where a film grows, even where the methods agree. A rule that we built on such steps called 22 of 50 published cases of selective deposition rightly (44%), where always saying “no selectivity” gets 25. Our oxidised TiN ends in a closed, ordered layer, in which each O is bonded to three Ti, with no terminal OH or open Ti. In r²SCAN+rVV10 at 250 °C, eight inhibitors reacted 3 to 26 decades more slowly on it than on our amorphous TiO₂, so a real, disordered oxide on TiN may be far more reactive."], "members": [{"member": "Si(nPr)(OMe)₃ [trimethoxy(propyl)silane]", "r²SCAN+rVV10": -0.83, "rev-vdW-DF2": -0.68, "optB88-vdW": -0.99}]}, {"quantity": "the energy of the fastest reaction's top on the layer with one molecule missing, from the reactants, in eV"}]}